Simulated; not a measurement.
{"title": "Ordered monolayers of R–PO(OH)₂ (R = butyl) on bare tetragonal SrTiO₃(001), TiO₂-ended", "method": "Plane-wave PAW DFT in VASP 6.6.1, at 0 K with no vibrations. rev-vdW-DF2 relaxed the structures, and r²SCAN+rVV10, optB88-vdW and BEEF-vdW are single points on those. The three vdW-DFs use VASP's recommended PAW datasets at 500 eV, and r²SCAN+rVV10 harder ones at 600 eV. The single points have real-space projectors, a dipole correction and on a metal a finer mesh of k-points than the relaxations. Smearing is Gaussian, of 0.15 eV on a metal and otherwise 0.03, and energies are extrapolated to none. At each density, rigid molecules with extended chains were packed from random starts, the learned potential PET-MAD-S with D3 relaxed and varied the best of those, and DFT relaxed the lowest few. The free molecule is the lowest of up to four conformers, with its chain extended. A second search on the potential began from the lowest arrangements of the heads and their protons that it had found with ethyl tails.", "known_errors": "This kind of calculation missed our marks against measured monolayers, each of which was compared at its measured density, or else at the one with the lowest energy per molecule. For 33 layers the change of work function was off by 0.5 to 0.6 eV (69 to 87%, by the functional), mostly too negative, which is about as poor as guessing one value. Only 8 of those were measured from a clean face, and there rev-vdW-DF2 was off by 0.4 eV (56%). The tilts of 22 were off by 23° (109%), mostly too large. The thicknesses of 13 were off by 18%, and the densities of 18 by 19%, both mostly too small. The energies are unchecked. A second, harder search of 55 random layers found a packing over 0.1 eV lower for 3 of them, by up to 0.3 eV (16%). It moved their changes of work function, which depend strongly on the packing, by about 0.14 eV (12%) on average, and by up to 1.6 eV. Finer k-points moved 16 layers' energies by at most 0.02 eV (0.3% on average). The layer is a perfect crystal with at most three molecules in its cell, on a flat face. So small a cell can space the heads unevenly, which overstates a layer's crowding. A real layer has disordered chains, domains and pinholes, and may rebuild the face, as thiolates do on Cu, Ag and Au by binding adatoms. The search started from the stated form of the head, with acidic protons free to move, so another form may be lower. No barrier to forming the layer, or to its falling apart, was calculated. The energies leave out the entropy that a gas loses on binding, and any solvent, so they don't by themselves say which density forms. ", "face": {"name": "bare tetragonal SrTiO₃(001), TiO₂-ended", "made": "The slab was cut from the bulk crystal, with 5 planes, of which the lowest 2 are held. Its back is bare and relaxed. It keeps the lattice constants of r²SCAN+rVV10, and was relaxed again in each layer's own cell.", "caveat": "This slab is the plain cut of the crystal's low-temperature form, and leaves out any reconstruction of the real face."}, "molecule": {"formula": "C₄H₁₁O₃P", "smiles": "OP(=O)(O)CCCC", "R": "butyl"}, "equation": "R–PO(OH)₂ → RPO₃H* + H*", "notation": "* marks what is on the face, and a negative energy is downhill from the clean face and the gas. The H* is on one of the face's anions. A tilt is from the face's normal, and the thickness runs from the clean face's highest atom to each molecule's highest, both other than H, and is averaged over the cell's molecules. The change of work function is that of the vacuum level over the face, against that under the slab. It leaves out band bending.", "layers": [{"molecules_per_nm²": 4.95, "area_per_molecule_Å²": 20.2, "molecules_in_the_cell": 3, "k_points": "3×2", "energy_of_the_equation_per_molecule_eV": {"rev-vdW-DF2": -2.68, "r²SCAN+rVV10": -2.97, "optB88-vdW": -2.97, "BEEF-vdW": -2.09}, "energy_per_area_in_rev-vdW-DF2_eV_per_nm²": -13.3, "change_of_work_function_eV": {"rev-vdW-DF2": -0.83, "r²SCAN+rVV10": -0.72, "optB88-vdW": -0.82, "BEEF-vdW": -0.74}, "tilt_of_each_tail_degrees": [26, 25, 36], "thickness_Å": 7.9, "gauche_bonds_within_the_cell's_tails": 0, "each_molecule's_bonds_to_the_face_Å": ["O–Ti 1.96", "O–Ti 1.98", "O–Ti 1.99, O–Ti 2.00"], "packings_relaxed_with_the_potential": 480, "DFT's_other_packings_above_it_eV_per_molecule": [0.03, 0.07], "doubts": ["Some of these results are doubtful; see the notes after them."], "notes_on_the_results": {"doubts": ["A proton has passed between the cell's heads, which hold 0 and 1 and 2 acidic H, so the equation gives only their average form."]}}, {"molecules_per_nm²": 3.3, "area_per_molecule_Å²": 30.3, "molecules_in_the_cell": 1, "k_points": "3×3", "energy_of_the_equation_per_molecule_eV": {"rev-vdW-DF2": -3.38, "r²SCAN+rVV10": -3.73, "optB88-vdW": -3.67, "BEEF-vdW": -2.9}, "energy_per_area_in_rev-vdW-DF2_eV_per_nm²": -11.2, "change_of_work_function_eV": {"rev-vdW-DF2": -0.89, "r²SCAN+rVV10": -0.82, "optB88-vdW": -0.88, "BEEF-vdW": -0.83}, "tilt_of_each_tail_degrees": [66], "thickness_Å": 5.6, "gauche_bonds_within_the_cell's_tails": 0, "each_molecule's_bonds_to_the_face_Å": ["O–Ti 2.00, O–Ti 2.00"], "packings_relaxed_with_the_potential": 236, "DFT's_other_packings_above_it_eV_per_molecule": [0.02, 0.07]}, {"molecules_per_nm²": 2.2, "area_per_molecule_Å²": 45.4, "molecules_in_the_cell": 2, "k_points": "2×2", "energy_of_the_equation_per_molecule_eV": {"rev-vdW-DF2": -3.36, "r²SCAN+rVV10": -3.68, "optB88-vdW": -3.6, "BEEF-vdW": -2.94}, "energy_per_area_in_rev-vdW-DF2_eV_per_nm²": -7.4, "change_of_work_function_eV": {"rev-vdW-DF2": -0.67, "r²SCAN+rVV10": -0.61, "optB88-vdW": -0.66, "BEEF-vdW": -0.62}, "tilt_of_each_tail_degrees": [64, 64], "thickness_Å": 5.7, "gauche_bonds_within_the_cell's_tails": 0, "each_molecule's_bonds_to_the_face_Å": ["O–Ti 1.97, O–Ti 2.00", "O–Ti 1.97, O–Ti 2.00"], "packings_relaxed_with_the_potential": 466, "DFT's_other_packings_above_it_eV_per_molecule": [0.0, 0.02]}], "between_the_densities": {"molecules_per_nm²_with_the_lowest_energy_per_molecule": {"rev-vdW-DF2": 3.3, "r²SCAN+rVV10": 3.3, "optB88-vdW": 3.3, "BEEF-vdW": 2.2}, "one_density_is_within_0.05_eV_of_the_lowest_in_every_method": true, "energy_of_each_added_molecule_eV": {"from 2.20 to 3.30 per nm²": {"rev-vdW-DF2": -3.4, "r²SCAN+rVV10": -3.8, "optB88-vdW": -3.8, "BEEF-vdW": -2.8}, "from 3.30 to 4.95 per nm²": {"rev-vdW-DF2": -1.3, "r²SCAN+rVV10": -1.5, "optB88-vdW": -1.6, "BEEF-vdW": -0.5}}, "note": "An added molecule's energy is a small difference between two layers, which magnifies their errors several times."}, "structure_of_one_layer": {"molecules_per_nm²": 4.95, "cell_Å": [[5.502, 0.0, 0.0], [0.0, 11.005, 0.0], [0.0, 0.0, 36.0]], "atoms_Å": ["Ti 2.75 2.67 1.09 held", "Ti 5.50 10.92 1.09 held", "O 1.37 1.44 1.02 held", "O 4.13 4.18 1.00 held", "O 4.11 1.43 1.01 held", "O 1.38 4.19 1.01 held", "Sr 5.50 2.71 2.84 held", "Sr 2.74 10.96 2.84 held", "O 2.76 2.79 2.94 held", "O 5.49 0.02 2.94 held", "Ti 5.48 10.99 4.95", "Ti 2.72 2.71 4.93", "O 4.18 4.09 5.00", "O 1.32 1.46 4.82", "O 1.43 4.20 4.94", "O 4.07 1.34 4.89", "Sr 2.68 11.07 6.83", "Sr 5.47 2.74 6.83", "O 0.12 0.17 6.86", "O 2.69 2.63 6.91", "Ti 2.76 2.78 8.90", "Ti 5.34 11.00 8.85", "O 1.58 1.10 9.11", "O 4.05 4.24 8.71", "O 4.27 1.49 8.76", "O 1.30 3.94 8.69", "Ti 2.75 8.17 1.09 held", "Ti 5.50 5.42 1.09 held", "O 1.37 6.94 1.02 held", "O 4.13 9.68 1.00 held", "O 4.11 6.93 1.01 held", "O 1.38 9.69 1.01 held", "Sr 5.50 8.21 2.84 held", "Sr 2.74 5.46 2.84 held", "O 2.76 8.29 2.94 held", "O 5.49 5.52 2.94 held", "Ti 5.48 5.49 4.94", "Ti 2.72 8.21 4.92", "O 4.17 9.59 5.00", "O 1.31 6.94 4.83", "O 1.44 9.69 4.94", "O 4.08 6.83 4.86", "Sr 2.73 5.46 6.83", "Sr 5.47 8.24 6.81", "O 0.05 5.63 6.93", "O 2.73 8.03 6.86", "Ti 2.71 8.42 8.75", "Ti 5.52 5.32 8.89", "O 1.88 6.59 9.00", "O 4.04 9.74 8.38", "O 4.60 7.12 8.96", "O 1.26 9.45 8.66", "O 4.90 2.12 12.07", "P 3.48 2.81 12.20", "O 3.79 4.23 12.76", "O 2.75 2.88 10.86", "C 2.53 2.02 13.51", "C 3.25 2.12 14.87", "C 2.76 3.28 15.74", "C 3.51 3.36 17.07", "H 3.27 5.02 12.23", "H 2.33 0.98 13.20", "H 1.55 2.52 13.52", "H 4.34 2.21 14.73", "H 3.09 1.18 15.43", "H 1.68 3.16 15.93", "H 2.89 4.22 15.18", "H 3.13 4.17 17.71", "H 3.42 2.42 17.64", "H 4.59 3.54 16.91", "O 0.14 5.44 10.87", "P 1.05 6.23 11.83", "O 2.54 5.99 11.61", "O 0.74 7.78 11.61", "C 0.58 5.92 13.54", "C 1.50 6.65 14.53", "C 1.09 6.44 15.99", "C 2.09 7.07 16.96", "H 1.57 8.27 11.30", "H 0.59 4.83 13.71", "H -0.47 6.24 13.67", "H 1.50 7.74 14.30", "H 2.54 6.31 14.39", "H 1.00 5.36 16.19", "H 0.08 6.86 16.15", "H 1.78 6.92 18.01", "H 3.09 6.62 16.84", "H 2.19 8.15 16.79", "O 2.51 11.07 11.30", "P 3.61 10.02 11.37", "O 3.15 8.70 10.68", "O 4.95 10.58 10.76", "C 3.93 9.51 13.09", "C 5.06 10.24 13.82", "C 5.07 9.90 15.31", "C 6.18 10.62 16.07", "H 4.95 12.28 11.54", "H 4.13 8.43 13.05", "H 2.97 9.65 13.62", "H 4.96 11.33 13.71", "H 6.02 9.98 13.35", "H 5.18 8.80 15.44", "H 4.09 10.15 15.76", "H 6.18 10.36 17.15", "H 7.17 10.35 15.67", "H 6.07 11.71 15.99", "H 1.99 0.66 9.95", "H 2.40 6.16 9.74", "H 4.89 7.54 9.80"]}, "run_times": ["rev-vdW-DF2 relaxation of a molecule in VASP, with the learned potential PET-MAD-S choosing the steps, 4 runs (19 atoms): 325 to 1,616 s each on 32 vCPUs (AMD EPYC).", "single points of a molecule in VASP, in rev-vdW-DF2, optB88-vdW, BEEF-vdW (19 atoms): 177 s on 32 vCPUs (Intel Xeon).", "single points of a molecule in VASP, in r²SCAN+rVV10 (19 atoms): 283 s on 32 vCPUs (AMD EPYC).", "search over packings with the learned potential PET-MAD-S and D3, 20 runs (91 to 116 atoms): 752 to 2,080 s each on 32 vCPUs (AMD EPYC, Intel Xeon).", "rev-vdW-DF2 relaxation in VASP, with the learned potential PET-MAD-S choosing the steps, 10 runs (52 to 116 atoms): 430 to 3,543 s each on 32 vCPUs (AMD EPYC, Intel Xeon).", "single points in VASP, in rev-vdW-DF2, optB88-vdW, BEEF-vdW, 4 runs (52 to 116 atoms): 744 to 2,656 s each on 32 vCPUs (AMD EPYC).", "single points in VASP, in r²SCAN+rVV10, 6 runs (26 to 116 atoms): 446 to 2,970 s each on 32 vCPUs (AMD EPYC, Intel Xeon).", "single points in VASP, in rev-vdW-DF2, with spin, 2 runs (109 to 116 atoms): 499 to 1,499 s each on 32 vCPUs (AMD EPYC, Intel Xeon).", "search over packings with the learned potential PET-MAD-S and D3, 10 runs (39 to 45 atoms): 264 to 415 s each on 16 vCPUs (AMD EPYC, Intel Xeon).", "rev-vdW-DF2 relaxation in VASP, with the learned potential PET-MAD-S choosing the steps, 5 runs (26 to 45 atoms): 251 to 557 s each on 16 vCPUs (AMD EPYC).", "single points in VASP, in rev-vdW-DF2, optB88-vdW, BEEF-vdW, 2 runs (26 to 45 atoms): 479 to 647 s each on 16 vCPUs (AMD EPYC).", "single points in VASP, in rev-vdW-DF2, with spin (45 atoms): 384 s on 16 vCPUs (AMD EPYC)."]}